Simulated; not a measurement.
{"formula": "Cs2Pd3ThS6", "space_group": "Fmmm", "property": "Bader charges", "method": {"name": "r²SCAN+rVV10, with Bader's analysis of the density", "program": "our DFT code", "known_error": "In our tests on over 100 crystals, our DFT code's and VASP's mean charges of an element differed by 0.01 e in the median, and by about 0.3 e at most, in perchlorates, where our DFT code's match a calculation with all the electrons."}, "notes": ["A Bader charge is not an oxidation state: in a salt it's usually smaller, and in an alloy it also counts how the atoms share the space.", "Our own script averages the atoms' charges, and gives any maximum of the density on a bond between two like atoms of a non-metal or metalloid to those atoms.", "The values leave out spin–orbit coupling.", "The remaining notes are on the crystal's structure and ground state.", "The gap in r²SCAN+rVV10 is typically 20 to 30% too narrow, by our tests."], "values": {"mean_charges_e": {"Cs": 0.83, "Pd": 0.27, "Th": 2.3, "S": -0.8}, "mean_basin_volumes_Å3": {"Cs": 36.7, "Pd": 20.0, "Th": 20.5, "S": 27.6}}, "structure": {"cell": {"a": 9.92, "b": 14.973, "c": 17.247}, "sites": [["Cs", "8f", 0.25, 0.25, 0.25], ["Cs", "8h", 0, 0.2052, 0], ["Pd", "8g", 0.3193, 0, 0], ["Pd", "16n", 0.159, 0, 0.1553], ["Th", "8i", 0, 0, 0.3327], ["S", "16m", 0, 0.1064, 0.1969], ["S", "32p", 0.1974, 0.1079, 0.4016]], "relaxed_in": "r²SCAN+rVV10", "starting_structure": "a guess, made by putting other elements into another crystal's structure, and relaxing or resizing it with learned potentials"}, "ground_state": {"method": "r²SCAN+rVV10", "program": "our DFT code", "energy_above_hull_meV_per_atom": 0, "magnetic_order": "none"}, "run_times": {"this_property": ["Our DFT code, r²SCAN+rVV10 single point with Bader charges (24 atoms, 72 k-points): 36 s on 16 vCPUs (Intel Xeon)."]}}